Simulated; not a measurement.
{"formula": "Sr4PtZr3O12", "space_group": "P-1", "property": "orbital make-up of the electronic states", "method": {"name": "r²SCAN, with Löwdin's projections of the states", "program": "our DFT code", "known_error": "In our tests on 61 crystals, our DFT code and VASP agreed within 0.05 eV on a centre and 1 point on a share nine times in ten, but another choice of orbitals often changes a share by 10 to 60% of itself, and typically moves a centre by 0.1 eV, or by 0.3 for an early metal's d and 0.7 for a metal's p."}, "notes": ["Our DFT code projects the states on free atoms' orbitals, made orthogonal by Löwdin's method, and our own script averages over energy, so counts and shares are approximate.", "A shell's centre is the mean energy of the middle 80% of its filled states, over all its element's atoms, and its marks are the means around their 10% and 90% points. Its count includes its share of the bonds, so a formally empty shell has one too.", "What a shell has below the lowest energy that is counted, as in the 2s bands of N, O and F, is left out, so its count can be short.", "Energies are from the valence-band top, and states are counted down to −12 eV. A shell may have gaps between its marks, so its centre is a mean and needn't be a level. Weight in a distant band can pull a mark far out, and the centre too.", "The shares of the highest filled and the lowest empty state are means over any states that are degenerate with them. Those within 0.3 eV can differ, since a flatter band nearby can outweigh that state.", "The rest of the states lies in shells that aren't named, such as most elements' outer s, or in no orbital, as between the atoms. Most metals' empty p shells aren't projected on, so their neighbours' counts and shares take in part of that weight.", "The empty d shell of Sr is projected on for the shares, and not for the counts.", "The d shell of Sr is wide enough to take in part of the neighbours' states, so its weight in the filled states can be too high.", "These states are calculated without spin–orbit coupling, which would split Pt 5d.", "The remaining notes are on the crystal's structure and ground state.", "In our tests on compounds of Rh, Ir, Pd, Pt or Au with oxygen or a halogen, the gap in r²SCAN was typically 30 to 50% narrower than HSE06's, which may itself be too wide."], "values": {"filled_shells": {"Pt 5d": {"electrons_per_atom": 7.6, "centre_eV": -3.69, "lower_mark_eV": -6.0, "upper_mark_eV": -0.3}, "Zr 4d": {"electrons_per_atom": 1.8, "centre_eV": -3.57, "lower_mark_eV": -5.0, "upper_mark_eV": -2.1}, "O 2p": {"electrons_per_atom": 5.1, "centre_eV": -2.63, "lower_mark_eV": -4.8, "upper_mark_eV": -1.1}}, "shares_within_0.3_eV_of_the_valence_band_top_percent": {"O 2p": 55, "Pt 5d": 39, "Sr 4d": 2, "Zr 4d": 1, "the rest": 2}, "shares_within_0.3_eV_of_the_conduction_band_bottom_percent": {"Pt 5d": 46, "O 2p": 25, "Zr 4d": 17, "Sr 4d": 1, "the rest": 12}, "shares_of_the_highest_filled_state_percent": {"O 2p": 55, "Pt 5d": 40, "Sr 4d": 3, "the rest": 1}, "shares_of_the_lowest_empty_state_percent": {"Pt 5d": 47, "O 2p": 20, "Zr 4d": 20, "Sr 4d": 1, "the rest": 12}}, "structure": {"cell": {"a": 5.745, "b": 5.752, "c": 8.155, "alpha": 90.06, "beta": 90.01, "gamma": 90.06}, "sites": [["Sr", "2i", 0.0016, 0.4746, 0.2431], ["Sr", "2i", 0.4957, 0.9778, 0.2435], ["Pt", "1a", 0, 0, 0], ["Zr", "1b", 0, 0, 0.5], ["Zr", "1e", 0.5, 0.5, 0], ["Zr", "1h", 0.5, 0.5, 0.5], ["O", "2i", 0.0609, 0.9885, 0.7547], ["O", "2i", 0.2017, 0.7021, 0.469], ["O", "2i", 0.2253, 0.7334, 0.0307], ["O", "2i", 0.2666, 0.2256, 0.0332], ["O", "2i", 0.2982, 0.2014, 0.4678], ["O", "2i", 0.437, 0.4852, 0.7509]], "relaxed_in": "r²SCAN", "starting_structure": "a guess, made by putting other elements into another crystal's structure, and relaxing or resizing it with learned potentials"}, "ground_state": {"method": "r²SCAN", "program": "our DFT code", "energy_above_hull_meV_per_atom": 0, "magnetic_order": "none"}, "run_times": {"this_property": ["Our DFT code, r²SCAN single point with density of states, 2 runs (20 atoms, 75 k-points, 700-point k-mesh for the density of states): 63 to 64 s each on 16 vCPUs (AMD EPYC).", "Of these, the runs added for the analysis of the shells (methods run: r²SCAN) used 17 vCPU-minutes.", "Of these, the runs added for the analysis of the band edges (methods run: r²SCAN) used 17 vCPU-minutes.", "A calculation may also rest on runs that weren't added for it."]}}